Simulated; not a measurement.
{"property": "segregation of a dopant, solute or vacancy to a planar fault", "host": "Ti", "host_structure": "hcp", "fault": "top of the slip by 1/3[-1 2 -1 0] on (1 0 -1 0)", "guest": "Se on a site of Ti", "series": ["Guests on sites of Ti at the top of the slip by 1/3[-1 2 -1 0] on (1 0 -1 0) in hcp Ti"], "definition": "A negative one means that the fault binds the guest. The crystal has slipped by 0.35 of the vector, where its energy is highest, so a negative one lowers the barrier to slip.", "method": "r²SCAN, with plane waves and PAW, in a fixed periodic cell of 144 sites, in which the faults lie 23 Å apart and the guest 11.0 Å from its images. The learned potential PET-MAD, which knows no charge, relaxed 15 starts, with the guest or its neighbours pushed off each site. r²SCAN relaxed every atom, from each ideal site, keeping each start's symmetry, with each atomic plane's centre held sideways. The plane waves faded out smoothly about a cutoff of 450 eV, with Gaussian smearing of 0.2 eV, and energies are taken to zero width. It was relaxed on 3×3×1 k-points, and its energy is on 6×6×2. The DFT code's search for lower electronic states ran on each final structure, on the coarser mesh, and included magnetic ones. PBEsol and RPBE repeated the main sites as single points on r²SCAN's structures, at 330 and 330 eV. The structures were scaled by 0.989 for PBEsol and 1.011 for RPBE, which brings the pure host to that functional's own volume. There is no spin–orbit coupling, and no vibration or temperature. Neighbours are listed out to 3.51 Å, or to 1.22 times the nearest one's distance if that is more.", "known_errors": "These segregation energies haven't been checked against measurements. Wider or longer cells, or denser k-meshes, moved the energies of ten substitutional solutes in nonmagnetic elemental metals by 0.005 eV (5%) on average, and at most by 0.02. Larger cells weren't tried in compounds. A search with three times the starts and no symmetry changed one of 13 cases drawn at random, none of them an interstitial, by over 0.01 eV. That was Ni in TiN, by 0.06, which can leave its site in several directions. A metal's expansion is an estimate, corrected by the finer mesh's stress and a guessed stiffness, and can differ by 0.05 Å from its relaxed structure's.", "doubts": ["Some of these results are doubtful; see the notes after them."], "segregation_energy_on_the_site_nearest_the_fault's_middle_eV": {"PBEsol": 0.225, "RPBE": 0.136}, "lowest_site_near_the_fault": {"height_ang": -1.85, "segregation_energy_eV": {"PBEsol": -0.477, "RPBE": -0.583}}, "clean_fault_r2SCAN": {"energy_mJ_per_m2": 294, "expansion_along_the_normal_ang": 0.18, "volume_for_each_site_ang3": 17.45}, "perfect_crystal_r2SCAN": {"space_group": "P6_3/mmc (194)", "unstrained_cell_to_which_the_indices_refer": {"a_ang": 2.936, "b_ang": 2.936, "c_ang": 4.639, "alpha": 90.0, "beta": 90.0, "gamma": 120.0}, "bulk_modulus_at_fixed_shape_and_sites_GPa": 117}, "structures_r2SCAN": {"about": "The atoms are those nearest the guest, in Å from it, with z along the fault's normal.", "cell_ang": [[5.872, -9.278, 0.0], [5.872, 9.278, 0.0], [0.44, 0.0, 23.067]], "at_a_height_of_-0.81_ang": ["Se 0.000 0.000 0.000", "Ti 0.715 0.000 2.528", "Ti -1.231 0.000 -2.386", "Ti -2.679 0.000 0.375", "Ti -1.242 2.388 -0.856", "Ti -1.242 -2.388 -0.856", "Ti 1.701 0.000 -2.317", "Ti 1.687 2.256 -0.609", "Ti 1.687 -2.256 -0.609", "Ti -0.829 2.289 1.819", "Ti -0.829 -2.289 1.819", "Ti 3.331 0.000 0.408", "Ti -2.341 0.000 3.037", "Ti 2.295 2.408 2.069", "Ti 2.295 -2.408 2.069", "Ti 0.251 2.347 -3.305", "Ti 0.251 -2.347 -3.305", "Ti 0.256 4.589 0.234", "Ti 0.256 -4.589 0.234", "Ti 3.629 0.000 3.012", "Ti -4.114 0.000 -2.324", "Ti -4.104 -2.323 -0.781", "Ti -4.104 2.323 -0.781", "Ti -3.759 -2.316 1.867", "Ti -3.759 2.316 1.867", "Ti -2.674 -2.342 -3.291", "Ti -2.674 2.342 -3.291", "Ti 0.261 0.000 -4.906", "Ti 0.659 2.244 4.428", "Ti 0.659 -2.244 4.428"], "at_the_reference": ["Se 0.000 0.000 0.000", "Ti 0.000 -2.304 -1.656", "Ti 0.000 2.304 -1.656", "Ti -1.443 -2.326 0.834", "Ti -1.443 2.326 0.834", "Ti 1.443 -2.327 0.834", "Ti 1.443 2.327 0.834", "Ti 1.423 0.000 2.508", "Ti -1.424 0.000 2.511", "Ti 2.897 0.000 -0.063", "Ti -2.898 0.000 -0.061", "Ti -1.486 0.000 -2.521", "Ti 1.487 0.000 -2.523", "Ti 0.000 -2.346 3.451", "Ti 0.000 2.346 3.451", "Ti 2.986 -2.356 -1.722", "Ti 2.986 2.356 -1.722", "Ti -2.987 -2.355 -1.721", "Ti -2.987 2.355 -1.721", "Ti 0.000 4.638 -0.029", "Ti 0.000 -4.638 -0.029", "Ti 1.464 -2.310 -4.213", "Ti 1.464 2.310 -4.213", "Ti -1.465 -2.309 -4.214", "Ti -1.465 2.309 -4.214", "Ti 4.384 -2.311 0.829", "Ti 4.384 2.311 0.829", "Ti -4.385 -2.311 0.829", "Ti -4.385 2.311 0.829", "Ti 2.915 -2.318 3.376"]}, "notes_on_the_results": {"doubts": ["r²SCAN gave the host's atoms moments of up to 0.63 μB, though it isn't a magnet, and magnetised the fault even without a guest. It tends to overstate metals' magnetism."]}, "run_times": ["r²SCAN relaxation of the perfect crystal, in the DFT code (2 atoms): 17 s on 8 vCPUs (AMD EPYC).", "r²SCAN single points of the perfect crystal, in the DFT code (18 atoms): 259 s on 8 vCPUs (AMD EPYC).", "r²SCAN relaxations and single points along a slip, in the DFT code, 2 runs (18 atoms): 1,032 to 3,156 s each on 16 vCPUs (AMD EPYC).", "a search of a guest's sites and forms on the learned potential PET-MAD (144 atoms): 44 s on 16 vCPUs (AMD EPYC).", "r²SCAN runs of the wide cell without a guest, in the DFT code, 2 runs (144 atoms): 235 to 595 s each on 16 vCPUs (AMD EPYC, Intel Xeon 6975P-C).", "r²SCAN relaxation and single point of a guest at one site, in the DFT code, 3 runs (144 atoms): 13,380 to 17,734 s each on 32 vCPUs (AMD EPYC, Intel Xeon).", "r²SCAN relaxation and single point of a guest at one site, in the DFT code, 2 runs (144 atoms): 314 to 352 s each on one H100.", "PBEsol search for the perfect crystal's volume, in the DFT code (2 atoms): 5 s on 8 vCPUs (AMD EPYC).", "PBEsol single points on r²SCAN's structures, in the DFT code, 3 runs (144 atoms): 984 to 1,153 s each on 16 vCPUs (AMD EPYC 9755, Intel Xeon 6975P-C).", "RPBE search for the perfect crystal's volume, in the DFT code (2 atoms): 7 s on 8 vCPUs (AMD EPYC).", "RPBE single points on r²SCAN's structures, in the DFT code, 3 runs (144 atoms): 1,465 to 2,232 s each on 16 vCPUs (AMD EPYC 9755, Intel Xeon 6975P-C)."]}